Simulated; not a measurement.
{"series": "Thermal ALD from Mo(N(CH3)2)4 and SiH3CH3", "what_changes": "the film or its face", "about": "These values are gathered from the members' own records, and the series may have further members that aren't given here. A pair of members is compared in the methods that have both. The methods disagree on it if two put it in opposite orders, each by more than any stated margin, and it's otherwise too close to tell if one is within that margin. Signs are counted likewise. A percentage is null where the mean size is within the margin. Agreement between methods doesn't show that they're right.", "quantities": [{"quantity": "the lowest temperature at which the precursor by itself goes on depositing its metal, or a carbide, nitride, oxide or phosphide of it, in K", "methods_and_checks": ["Our own mean-field simulations of thermal ALD on one face of the film, every 25 °C from 50 to 650 °C, with rate constants from plane-wave DFT: rev-vdW-DF2's structures and vibrations, and each functional's single points. Doses are 10 Pa of the precursor for 2 s and 100 Pa of each co-reactant for 10 s. optB88-vdW is close kin to rev-vdW-DF2, and RPBE has no dispersion, which can give a molecule a false barrier to landing. The model has only the film's own surface and buries free carbon only where a quantity says so, so it can miss the decomposition that ends a real window. It assumes that by-products never return, so that an uphill cycle can run, that a dose of Si or B limits itself, and that just one layer of a compound film can react in a cycle, and mixes freely. It also assumes that H and a co-reactant's own species don't crowd the precursor's, though in DFT's layers they do. Many windows rest on that, so a note gives rev-vdW-DF2's value with shared crowding where it differs. Each cycle has its own list of steps, whose choice can change a carbon-bearing precursor's growth hundreds of times, and decide whether there is any. A full layer can jam, since a step's products need their whole size in it, which can give a false lack of growth. Growth can be very sensitive to those sizes: making one residue 7% smaller cut one cycle's a hundredfold, and giving fragments that differ only in H their own sizes, in place of one, moved some onsets by over 200 K, in several functionals alike. Growth counts as the film's where it's near its composition, the precursor doesn't go on depositing with its residues, and no one foreign solid stays favoured, with over one atom a nm² of its foreign elements on the face, through all the doses (in unlimited growth, the precursor's) of the last cycle, or of most of the last ones where they swing. One usually is after some dose, so a real film may be impure. Growth doesn't count as self-limited where a longer dose of the precursor, or of a co-reactant with Al or Zn, was found to raise the deposit steeply, to several layers. All four functionals put every checked deposition from a halide, a carbonyl or RuO4 too far uphill, by about half of its enthalpy's mean size, so a lack of growth, or etching, may be false even where they agree. This model missed our pass mark against published processes (70% of each outcome right, and temperatures within 50 K, better than guessing their median and 75% in order). So did an earlier version, whose cases guided its changes. It ran at its own doses, on flat faces, and is fitted to no case, but wasn't built blind to any. Growth counted, self-limited or not, at any temperature that the paper tried, unless one foreign solid stayed favoured. The figures are rev-vdW-DF2's. Its new cases are too few for a pass. Of 6 processes that grew the metal, it grew it in 3, but all of those are just old cases with one more dose. In 6 that grew an oxide or a nitride, it grew no metal, but nothing else either. For 7 precursors, its temperatures of decomposition were a mean 219 K from the published ones (42% of the absolute temperature; +162 K with its sign), or 120 K (23%; +40 K) if their carbon can become graphite, against 85 K for guessing their median. Many of the published ones are only upper bounds, and one is disputed. On the old cases, which are no test of the changes, it grew the metal in 19 of the 24 that did (RPBE in 4, and rev-vdW-DF2 in 2 if every adsorbate crowds every other), and wrongly in 3 of the 11 that didn't. It was off by 78 K (16%; +58 K) in 18 lowest reported temperatures of growth, against 47 K for guessing, and by 267 K (50%; +255 K) in 8 of decomposition, or 126 K (24%; +37 K) with graphite, against 86 K. Temperatures outside 50 to 650 °C count as those ends, and without graphite 9 of the 15 precursors didn't decompose below 650 °C. Most of the processes that grew the metal burn the ligands of Ru, Rh or Ir, and none confirms the model's growth from a chloride, or of a silicide or an aluminide. The model also missed our pass mark on published processes for Co, Cu, Ni, Pt, W and four nitrides, with no silicide or aluminide among them. They were listed beforehand, but the model was then changed after runs on closely related cycles, and a few weren't calculated. In rev-vdW-DF2 it grew the metal in 13 of 15 that did (7 if every adsorbate crowds every other, and 4 in RPBE), though two of those were only a Cu precursor's own decomposition. The count stayed at 13 until more of nitrogen's steps were added, which made it 14, but that came after these results had been seen, so the gain is no test. It grew the metal in just 2 of 12 more that had been set aside as poorer tests. It grew a conducting nitride in 2 of 10 that did, and only from 450 °C. Of 28 that gave an oxide, another nitride or nothing, it wrongly grew the conductor in 11 (4 with that crowding), and nothing in 14. With O₂ or O₃ as the only co-reactant, all 12 processes of Co, Cu, Ni and W really gave oxides, but it gave the metal in 7. It was off by a mean 122 K (23% of the absolute temperature; +89 K with its sign) in 11 lowest reported temperatures of growth, most of all on the nitrides, against 79 K for guessing their median. In 11 temperatures of decomposition, many only bounds and none on Cu or Ni, it was off by 264 K (51%; +264 K), or 135 K (26%; +84 K) with graphite, against 66 K. Those figures count as 650 °C the 2 that didn't grow below that, and the 7 that didn't decompose (1 with graphite)."], "members": [{"member": "Mo₃Si(110)", "note": "No temperature can be given in RPBE. Any metal from the precursor by itself grows at this compound face's rates, though it would soon cover the face, so such growth may be false. The precursor's carbon has no sink in the model's main runs, so any that stays shuts the face, and limits the growth by assumption. A lack of deposition by the precursor alone, or a window's upper end, is therefore no sign that it's stable. In the other limit, if its carbon can also become graphite with no barrier, which may be too easy, the precursor alone first goes on depositing at 100 °C in rev-vdW-DF2. Only bare C atoms and chains become graphite, so any other fragments can jam the face, and delay that by over 100 K.", "rev-vdW-DF2": 398.0, "r²SCAN+rVV10": 473.0, "optB88-vdW": 448.0}, {"member": "Mo₅Si₃(110)", "note": "No temperature can be given in RPBE. Any metal from the precursor by itself grows at this compound face's rates, though it would soon cover the face, so such growth may be false. The precursor's carbon has no sink in the model's main runs, so any that stays shuts the face, and limits the growth by assumption. A lack of deposition by the precursor alone, or a window's upper end, is therefore no sign that it's stable. In the other limit, if its carbon can also become graphite with no barrier, which may be too easy, the precursor alone first goes on depositing at 200 °C in rev-vdW-DF2. Only bare C atoms and chains become graphite, so any other fragments can jam the face, and delay that by over 100 K.", "rev-vdW-DF2": 473.0, "r²SCAN+rVV10": 498.0, "optB88-vdW": 473.0}, {"member": "hexagonal MoSi₂(10-11)", "note": "No temperature can be given in RPBE. Perhaps lower in rev-vdW-DF2 and optB88-vdW. Any metal from the precursor by itself grows at this compound face's rates, though it would soon cover the face, so such growth may be false. The precursor's carbon has no sink in the model's main runs, so any that stays shuts the face, and limits the growth by assumption. A lack of deposition by the precursor alone, or a window's upper end, is therefore no sign that it's stable. In the other limit, if its carbon can also become graphite with no barrier, which may be too easy, the precursor alone first goes on depositing at 50 °C in rev-vdW-DF2. Only bare C atoms and chains become graphite, so any other fragments can jam the face, and delay that by over 100 K. Near or below the simulated amounts of N*, DFT's layers rebuild the face or react, so their saturation is unsure, and a real face may go on reacting.", "rev-vdW-DF2": 323.0, "r²SCAN+rVV10": 348.0, "optB88-vdW": 323.0}, {"member": "tetragonal MoSi₂(110)", "note": "No temperature can be given in RPBE. Any metal from the precursor by itself grows at this compound face's rates, though it would soon cover the face, so such growth may be false. The precursor's carbon has no sink in the model's main runs, so any that stays shuts the face, and limits the growth by assumption. A lack of deposition by the precursor alone, or a window's upper end, is therefore no sign that it's stable. In the other limit, if its carbon can also become graphite with no barrier, which may be too easy, the precursor alone first goes on depositing at 225 °C in rev-vdW-DF2. Only bare C atoms and chains become graphite, so any other fragments can jam the face, and delay that by over 100 K.", "rev-vdW-DF2": 498.0, "r²SCAN+rVV10": 523.0, "optB88-vdW": 473.0}, {"member": "tetragonal MoSi₂(112)", "note": "No temperature can be given in RPBE. Any metal from the precursor by itself grows at this compound face's rates, though it would soon cover the face, so such growth may be false. The precursor's carbon has no sink in the model's main runs, so any that stays shuts the face, and limits the growth by assumption. A lack of deposition by the precursor alone, or a window's upper end, is therefore no sign that it's stable. In the other limit, if its carbon can also become graphite with no barrier, which may be too easy, the precursor alone first goes on depositing at 175 °C in rev-vdW-DF2. Only bare C atoms and chains become graphite, so any other fragments can jam the face, and delay that by over 100 K. Near or below the simulated amounts of CHC*, DFT's layers rebuild the face or react, so their saturation is unsure, and a real face may go on reacting.", "rev-vdW-DF2": 448.0, "r²SCAN+rVV10": 498.0, "optB88-vdW": 448.0}], "agreement": {"margin": 25.0, "all methods": {"on_each_member's_sign": {"agree": 5, "disagree": 0}, "on_each_pair's_order": {"agree": 4, "disagree": 0, "too_close_to_tell": 6}}, "r²SCAN+rVV10 against rev-vdW-DF2": {"on_each_member's_sign": {"agree": 5, "disagree": 0}, "on_each_pair's_order": {"agree": 5, "disagree": 0, "too_close_to_tell": 5}, "mean_difference": 40.0, "mean_absolute_difference_as_percent_of_the_mean_size": 9.3, "mean_absolute_difference_in_changes_between_members_as_percent_of_their_mean_size": 29.4}, "optB88-vdW against rev-vdW-DF2": {"on_each_member's_sign": {"agree": 5, "disagree": 0}, "on_each_pair's_order": {"agree": 4, "disagree": 0, "too_close_to_tell": 6}, "mean_difference": 5.0, "mean_absolute_difference_as_percent_of_the_mean_size": 3.5, "mean_absolute_difference_in_changes_between_members_as_percent_of_their_mean_size": 35.3}}}, {"quantity": "the lowest temperature at which one dose of the precursor by itself leaves a C atom a nm² in broken ligands, in K", "methods_and_checks": ["Our own mean-field simulations of thermal ALD on one face of the film, every 25 °C from 50 to 650 °C, with rate constants from plane-wave DFT: rev-vdW-DF2's structures and vibrations, and each functional's single points. Doses are 10 Pa of the precursor for 2 s and 100 Pa of each co-reactant for 10 s. optB88-vdW is close kin to rev-vdW-DF2, and RPBE has no dispersion, which can give a molecule a false barrier to landing. The model has only the film's own surface and buries free carbon only where a quantity says so, so it can miss the decomposition that ends a real window. It assumes that by-products never return, so that an uphill cycle can run, that a dose of Si or B limits itself, and that just one layer of a compound film can react in a cycle, and mixes freely. It also assumes that H and a co-reactant's own species don't crowd the precursor's, though in DFT's layers they do. Many windows rest on that, so a note gives rev-vdW-DF2's value with shared crowding where it differs. Each cycle has its own list of steps, whose choice can change a carbon-bearing precursor's growth hundreds of times, and decide whether there is any. A full layer can jam, since a step's products need their whole size in it, which can give a false lack of growth. Growth can be very sensitive to those sizes: making one residue 7% smaller cut one cycle's a hundredfold, and giving fragments that differ only in H their own sizes, in place of one, moved some onsets by over 200 K, in several functionals alike. Growth counts as the film's where it's near its composition, the precursor doesn't go on depositing with its residues, and no one foreign solid stays favoured, with over one atom a nm² of its foreign elements on the face, through all the doses (in unlimited growth, the precursor's) of the last cycle, or of most of the last ones where they swing. One usually is after some dose, so a real film may be impure. Growth doesn't count as self-limited where a longer dose of the precursor, or of a co-reactant with Al or Zn, was found to raise the deposit steeply, to several layers. All four functionals put every checked deposition from a halide, a carbonyl or RuO4 too far uphill, by about half of its enthalpy's mean size, so a lack of growth, or etching, may be false even where they agree. This model missed our pass mark against published processes (70% of each outcome right, and temperatures within 50 K, better than guessing their median and 75% in order). So did an earlier version, whose cases guided its changes. It ran at its own doses, on flat faces, and is fitted to no case, but wasn't built blind to any. Growth counted, self-limited or not, at any temperature that the paper tried, unless one foreign solid stayed favoured. The figures are rev-vdW-DF2's. Its new cases are too few for a pass. Of 6 processes that grew the metal, it grew it in 3, but all of those are just old cases with one more dose. In 6 that grew an oxide or a nitride, it grew no metal, but nothing else either. For 7 precursors, its temperatures of decomposition were a mean 219 K from the published ones (42% of the absolute temperature; +162 K with its sign), or 120 K (23%; +40 K) if their carbon can become graphite, against 85 K for guessing their median. Many of the published ones are only upper bounds, and one is disputed. On the old cases, which are no test of the changes, it grew the metal in 19 of the 24 that did (RPBE in 4, and rev-vdW-DF2 in 2 if every adsorbate crowds every other), and wrongly in 3 of the 11 that didn't. It was off by 78 K (16%; +58 K) in 18 lowest reported temperatures of growth, against 47 K for guessing, and by 267 K (50%; +255 K) in 8 of decomposition, or 126 K (24%; +37 K) with graphite, against 86 K. Temperatures outside 50 to 650 °C count as those ends, and without graphite 9 of the 15 precursors didn't decompose below 650 °C. Most of the processes that grew the metal burn the ligands of Ru, Rh or Ir, and none confirms the model's growth from a chloride, or of a silicide or an aluminide. The model also missed our pass mark on published processes for Co, Cu, Ni, Pt, W and four nitrides, with no silicide or aluminide among them. They were listed beforehand, but the model was then changed after runs on closely related cycles, and a few weren't calculated. In rev-vdW-DF2 it grew the metal in 13 of 15 that did (7 if every adsorbate crowds every other, and 4 in RPBE), though two of those were only a Cu precursor's own decomposition. The count stayed at 13 until more of nitrogen's steps were added, which made it 14, but that came after these results had been seen, so the gain is no test. It grew the metal in just 2 of 12 more that had been set aside as poorer tests. It grew a conducting nitride in 2 of 10 that did, and only from 450 °C. Of 28 that gave an oxide, another nitride or nothing, it wrongly grew the conductor in 11 (4 with that crowding), and nothing in 14. With O₂ or O₃ as the only co-reactant, all 12 processes of Co, Cu, Ni and W really gave oxides, but it gave the metal in 7. It was off by a mean 122 K (23% of the absolute temperature; +89 K with its sign) in 11 lowest reported temperatures of growth, most of all on the nitrides, against 79 K for guessing their median. In 11 temperatures of decomposition, many only bounds and none on Cu or Ni, it was off by 264 K (51%; +264 K), or 135 K (26%; +84 K) with graphite, against 66 K. Those figures count as 650 °C the 2 that didn't grow below that, and the 7 that didn't decompose (1 with graphite)."], "members": [{"member": "Mo₃Si(110)", "note": "None up to 923 K in RPBE. Perhaps lower in rev-vdW-DF2, r²SCAN+rVV10 and optB88-vdW. Any metal from the precursor by itself grows at this compound face's rates, though it would soon cover the face, so such growth may be false. The precursor's carbon has no sink in the model's main runs, so any that stays shuts the face, and limits the growth by assumption. A lack of deposition by the precursor alone, or a window's upper end, is therefore no sign that it's stable. In the other limit, if its carbon can also become graphite with no barrier, which may be too easy, the precursor alone first goes on depositing at 100 °C in rev-vdW-DF2. Only bare C atoms and chains become graphite, so any other fragments can jam the face, and delay that by over 100 K.", "r²SCAN+rVV10": 323.0, "optB88-vdW": 323.0}, {"member": "Mo₅Si₃(110)", "note": "None up to 923 K in RPBE. Perhaps lower in rev-vdW-DF2, r²SCAN+rVV10 and optB88-vdW. Any metal from the precursor by itself grows at this compound face's rates, though it would soon cover the face, so such growth may be false. The precursor's carbon has no sink in the model's main runs, so any that stays shuts the face, and limits the growth by assumption. A lack of deposition by the precursor alone, or a window's upper end, is therefore no sign that it's stable. In the other limit, if its carbon can also become graphite with no barrier, which may be too easy, the precursor alone first goes on depositing at 200 °C in rev-vdW-DF2. Only bare C atoms and chains become graphite, so any other fragments can jam the face, and delay that by over 100 K.", "r²SCAN+rVV10": 323.0, "optB88-vdW": 323.0}, {"member": "hexagonal MoSi₂(10-11)", "note": "None up to 923 K in RPBE. Perhaps lower in rev-vdW-DF2, r²SCAN+rVV10 and optB88-vdW. With shared crowding, none. Any metal from the precursor by itself grows at this compound face's rates, though it would soon cover the face, so such growth may be false. The precursor's carbon has no sink in the model's main runs, so any that stays shuts the face, and limits the growth by assumption. A lack of deposition by the precursor alone, or a window's upper end, is therefore no sign that it's stable. In the other limit, if its carbon can also become graphite with no barrier, which may be too easy, the precursor alone first goes on depositing at 50 °C in rev-vdW-DF2. Only bare C atoms and chains become graphite, so any other fragments can jam the face, and delay that by over 100 K. Near or below the simulated amounts of N*, DFT's layers rebuild the face or react, so their saturation is unsure, and a real face may go on reacting.", "r²SCAN+rVV10": 323.0, "optB88-vdW": 323.0}, {"member": "tetragonal MoSi₂(110)", "note": "None up to 923 K in RPBE. Perhaps lower in rev-vdW-DF2, r²SCAN+rVV10 and optB88-vdW. Any metal from the precursor by itself grows at this compound face's rates, though it would soon cover the face, so such growth may be false. The precursor's carbon has no sink in the model's main runs, so any that stays shuts the face, and limits the growth by assumption. A lack of deposition by the precursor alone, or a window's upper end, is therefore no sign that it's stable. In the other limit, if its carbon can also become graphite with no barrier, which may be too easy, the precursor alone first goes on depositing at 225 °C in rev-vdW-DF2. Only bare C atoms and chains become graphite, so any other fragments can jam the face, and delay that by over 100 K.", "r²SCAN+rVV10": 323.0, "optB88-vdW": 323.0}, {"member": "tetragonal MoSi₂(112)", "note": "None up to 923 K in RPBE. Perhaps lower in rev-vdW-DF2, r²SCAN+rVV10 and optB88-vdW. With shared crowding, none. Any metal from the precursor by itself grows at this compound face's rates, though it would soon cover the face, so such growth may be false. The precursor's carbon has no sink in the model's main runs, so any that stays shuts the face, and limits the growth by assumption. A lack of deposition by the precursor alone, or a window's upper end, is therefore no sign that it's stable. In the other limit, if its carbon can also become graphite with no barrier, which may be too easy, the precursor alone first goes on depositing at 175 °C in rev-vdW-DF2. Only bare C atoms and chains become graphite, so any other fragments can jam the face, and delay that by over 100 K. Near or below the simulated amounts of CHC*, DFT's layers rebuild the face or react, so their saturation is unsure, and a real face may go on reacting.", "r²SCAN+rVV10": 323.0, "optB88-vdW": 323.0}]}, {"quantity": "the lowest temperature at which the precursor by itself goes on depositing if its carbon can also become graphite with no barrier, in K", "methods_and_checks": ["Our own mean-field simulations of thermal ALD on one face of the film, every 25 °C from 50 to 650 °C, with rate constants from plane-wave DFT: rev-vdW-DF2's structures and vibrations, and each functional's single points. Doses are 10 Pa of the precursor for 2 s and 100 Pa of each co-reactant for 10 s. optB88-vdW is close kin to rev-vdW-DF2, and RPBE has no dispersion, which can give a molecule a false barrier to landing. The model has only the film's own surface and buries free carbon only where a quantity says so, so it can miss the decomposition that ends a real window. It assumes that by-products never return, so that an uphill cycle can run, that a dose of Si or B limits itself, and that just one layer of a compound film can react in a cycle, and mixes freely. It also assumes that H and a co-reactant's own species don't crowd the precursor's, though in DFT's layers they do. Many windows rest on that, so a note gives rev-vdW-DF2's value with shared crowding where it differs. Each cycle has its own list of steps, whose choice can change a carbon-bearing precursor's growth hundreds of times, and decide whether there is any. A full layer can jam, since a step's products need their whole size in it, which can give a false lack of growth. Growth can be very sensitive to those sizes: making one residue 7% smaller cut one cycle's a hundredfold, and giving fragments that differ only in H their own sizes, in place of one, moved some onsets by over 200 K, in several functionals alike. Growth counts as the film's where it's near its composition, the precursor doesn't go on depositing with its residues, and no one foreign solid stays favoured, with over one atom a nm² of its foreign elements on the face, through all the doses (in unlimited growth, the precursor's) of the last cycle, or of most of the last ones where they swing. One usually is after some dose, so a real film may be impure. Growth doesn't count as self-limited where a longer dose of the precursor, or of a co-reactant with Al or Zn, was found to raise the deposit steeply, to several layers. All four functionals put every checked deposition from a halide, a carbonyl or RuO4 too far uphill, by about half of its enthalpy's mean size, so a lack of growth, or etching, may be false even where they agree. This model missed our pass mark against published processes (70% of each outcome right, and temperatures within 50 K, better than guessing their median and 75% in order). So did an earlier version, whose cases guided its changes. It ran at its own doses, on flat faces, and is fitted to no case, but wasn't built blind to any. Growth counted, self-limited or not, at any temperature that the paper tried, unless one foreign solid stayed favoured. The figures are rev-vdW-DF2's. Its new cases are too few for a pass. Of 6 processes that grew the metal, it grew it in 3, but all of those are just old cases with one more dose. In 6 that grew an oxide or a nitride, it grew no metal, but nothing else either. For 7 precursors, its temperatures of decomposition were a mean 219 K from the published ones (42% of the absolute temperature; +162 K with its sign), or 120 K (23%; +40 K) if their carbon can become graphite, against 85 K for guessing their median. Many of the published ones are only upper bounds, and one is disputed. On the old cases, which are no test of the changes, it grew the metal in 19 of the 24 that did (RPBE in 4, and rev-vdW-DF2 in 2 if every adsorbate crowds every other), and wrongly in 3 of the 11 that didn't. It was off by 78 K (16%; +58 K) in 18 lowest reported temperatures of growth, against 47 K for guessing, and by 267 K (50%; +255 K) in 8 of decomposition, or 126 K (24%; +37 K) with graphite, against 86 K. Temperatures outside 50 to 650 °C count as those ends, and without graphite 9 of the 15 precursors didn't decompose below 650 °C. Most of the processes that grew the metal burn the ligands of Ru, Rh or Ir, and none confirms the model's growth from a chloride, or of a silicide or an aluminide. The model also missed our pass mark on published processes for Co, Cu, Ni, Pt, W and four nitrides, with no silicide or aluminide among them. They were listed beforehand, but the model was then changed after runs on closely related cycles, and a few weren't calculated. In rev-vdW-DF2 it grew the metal in 13 of 15 that did (7 if every adsorbate crowds every other, and 4 in RPBE), though two of those were only a Cu precursor's own decomposition. The count stayed at 13 until more of nitrogen's steps were added, which made it 14, but that came after these results had been seen, so the gain is no test. It grew the metal in just 2 of 12 more that had been set aside as poorer tests. It grew a conducting nitride in 2 of 10 that did, and only from 450 °C. Of 28 that gave an oxide, another nitride or nothing, it wrongly grew the conductor in 11 (4 with that crowding), and nothing in 14. With O₂ or O₃ as the only co-reactant, all 12 processes of Co, Cu, Ni and W really gave oxides, but it gave the metal in 7. It was off by a mean 122 K (23% of the absolute temperature; +89 K with its sign) in 11 lowest reported temperatures of growth, most of all on the nitrides, against 79 K for guessing their median. In 11 temperatures of decomposition, many only bounds and none on Cu or Ni, it was off by 264 K (51%; +264 K), or 135 K (26%; +84 K) with graphite, against 66 K. Those figures count as 650 °C the 2 that didn't grow below that, and the 7 that didn't decompose (1 with graphite)."], "members": [{"member": "Mo₃Si(110)", "note": "No temperature can be given in RPBE. With shared crowding, 423 K. Any metal from the precursor by itself grows at this compound face's rates, though it would soon cover the face, so such growth may be false. The precursor's carbon has no sink in the model's main runs, so any that stays shuts the face, and limits the growth by assumption. A lack of deposition by the precursor alone, or a window's upper end, is therefore no sign that it's stable. In the other limit, if its carbon can also become graphite with no barrier, which may be too easy, the precursor alone first goes on depositing at 100 °C in rev-vdW-DF2. Only bare C atoms and chains become graphite, so any other fragments can jam the face, and delay that by over 100 K.", "r²SCAN+rVV10": 448.0}, {"member": "Mo₅Si₃(110)", "note": "No temperature can be given in RPBE. Any metal from the precursor by itself grows at this compound face's rates, though it would soon cover the face, so such growth may be false. The precursor's carbon has no sink in the model's main runs, so any that stays shuts the face, and limits the growth by assumption. A lack of deposition by the precursor alone, or a window's upper end, is therefore no sign that it's stable. In the other limit, if its carbon can also become graphite with no barrier, which may be too easy, the precursor alone first goes on depositing at 200 °C in rev-vdW-DF2. Only bare C atoms and chains become graphite, so any other fragments can jam the face, and delay that by over 100 K.", "rev-vdW-DF2": 473.0, "r²SCAN+rVV10": 498.0, "optB88-vdW": 473.0}, {"member": "hexagonal MoSi₂(10-11)", "note": "No temperature can be given in RPBE. Perhaps lower in rev-vdW-DF2 and optB88-vdW. Any metal from the precursor by itself grows at this compound face's rates, though it would soon cover the face, so such growth may be false. The precursor's carbon has no sink in the model's main runs, so any that stays shuts the face, and limits the growth by assumption. A lack of deposition by the precursor alone, or a window's upper end, is therefore no sign that it's stable. In the other limit, if its carbon can also become graphite with no barrier, which may be too easy, the precursor alone first goes on depositing at 50 °C in rev-vdW-DF2. Only bare C atoms and chains become graphite, so any other fragments can jam the face, and delay that by over 100 K. Near or below the simulated amounts of N*, DFT's layers rebuild the face or react, so their saturation is unsure, and a real face may go on reacting.", "rev-vdW-DF2": 323.0, "r²SCAN+rVV10": 348.0, "optB88-vdW": 323.0}, {"member": "tetragonal MoSi₂(110)", "note": "No temperature can be given in RPBE. Any metal from the precursor by itself grows at this compound face's rates, though it would soon cover the face, so such growth may be false. The precursor's carbon has no sink in the model's main runs, so any that stays shuts the face, and limits the growth by assumption. A lack of deposition by the precursor alone, or a window's upper end, is therefore no sign that it's stable. In the other limit, if its carbon can also become graphite with no barrier, which may be too easy, the precursor alone first goes on depositing at 225 °C in rev-vdW-DF2. Only bare C atoms and chains become graphite, so any other fragments can jam the face, and delay that by over 100 K.", "rev-vdW-DF2": 498.0, "r²SCAN+rVV10": 523.0, "optB88-vdW": 473.0}, {"member": "tetragonal MoSi₂(112)", "note": "No temperature can be given in RPBE. Any metal from the precursor by itself grows at this compound face's rates, though it would soon cover the face, so such growth may be false. The precursor's carbon has no sink in the model's main runs, so any that stays shuts the face, and limits the growth by assumption. A lack of deposition by the precursor alone, or a window's upper end, is therefore no sign that it's stable. In the other limit, if its carbon can also become graphite with no barrier, which may be too easy, the precursor alone first goes on depositing at 175 °C in rev-vdW-DF2. Only bare C atoms and chains become graphite, so any other fragments can jam the face, and delay that by over 100 K. Near or below the simulated amounts of CHC*, DFT's layers rebuild the face or react, so their saturation is unsure, and a real face may go on reacting.", "rev-vdW-DF2": 448.0, "r²SCAN+rVV10": 498.0, "optB88-vdW": 448.0}]}, {"quantity": "the width of the film's window of self-limited growth up to 400 °C, in K (25 for each temperature in it)", "methods_and_checks": ["Our own mean-field simulations of thermal ALD on one face of the film, every 25 °C from 50 to 650 °C, with rate constants from plane-wave DFT: rev-vdW-DF2's structures and vibrations, and each functional's single points. Doses are 10 Pa of the precursor for 2 s and 100 Pa of each co-reactant for 10 s. optB88-vdW is close kin to rev-vdW-DF2, and RPBE has no dispersion, which can give a molecule a false barrier to landing. The model has only the film's own surface and buries free carbon only where a quantity says so, so it can miss the decomposition that ends a real window. It assumes that by-products never return, so that an uphill cycle can run, that a dose of Si or B limits itself, and that just one layer of a compound film can react in a cycle, and mixes freely. It also assumes that H and a co-reactant's own species don't crowd the precursor's, though in DFT's layers they do. Many windows rest on that, so a note gives rev-vdW-DF2's value with shared crowding where it differs. Each cycle has its own list of steps, whose choice can change a carbon-bearing precursor's growth hundreds of times, and decide whether there is any. A full layer can jam, since a step's products need their whole size in it, which can give a false lack of growth. Growth can be very sensitive to those sizes: making one residue 7% smaller cut one cycle's a hundredfold, and giving fragments that differ only in H their own sizes, in place of one, moved some onsets by over 200 K, in several functionals alike. Growth counts as the film's where it's near its composition, the precursor doesn't go on depositing with its residues, and no one foreign solid stays favoured, with over one atom a nm² of its foreign elements on the face, through all the doses (in unlimited growth, the precursor's) of the last cycle, or of most of the last ones where they swing. One usually is after some dose, so a real film may be impure. Growth doesn't count as self-limited where a longer dose of the precursor, or of a co-reactant with Al or Zn, was found to raise the deposit steeply, to several layers. All four functionals put every checked deposition from a halide, a carbonyl or RuO4 too far uphill, by about half of its enthalpy's mean size, so a lack of growth, or etching, may be false even where they agree. This model missed our pass mark against published processes (70% of each outcome right, and temperatures within 50 K, better than guessing their median and 75% in order). So did an earlier version, whose cases guided its changes. It ran at its own doses, on flat faces, and is fitted to no case, but wasn't built blind to any. Growth counted, self-limited or not, at any temperature that the paper tried, unless one foreign solid stayed favoured. The figures are rev-vdW-DF2's. Its new cases are too few for a pass. Of 6 processes that grew the metal, it grew it in 3, but all of those are just old cases with one more dose. In 6 that grew an oxide or a nitride, it grew no metal, but nothing else either. For 7 precursors, its temperatures of decomposition were a mean 219 K from the published ones (42% of the absolute temperature; +162 K with its sign), or 120 K (23%; +40 K) if their carbon can become graphite, against 85 K for guessing their median. Many of the published ones are only upper bounds, and one is disputed. On the old cases, which are no test of the changes, it grew the metal in 19 of the 24 that did (RPBE in 4, and rev-vdW-DF2 in 2 if every adsorbate crowds every other), and wrongly in 3 of the 11 that didn't. It was off by 78 K (16%; +58 K) in 18 lowest reported temperatures of growth, against 47 K for guessing, and by 267 K (50%; +255 K) in 8 of decomposition, or 126 K (24%; +37 K) with graphite, against 86 K. Temperatures outside 50 to 650 °C count as those ends, and without graphite 9 of the 15 precursors didn't decompose below 650 °C. Most of the processes that grew the metal burn the ligands of Ru, Rh or Ir, and none confirms the model's growth from a chloride, or of a silicide or an aluminide. The model also missed our pass mark on published processes for Co, Cu, Ni, Pt, W and four nitrides, with no silicide or aluminide among them. They were listed beforehand, but the model was then changed after runs on closely related cycles, and a few weren't calculated. In rev-vdW-DF2 it grew the metal in 13 of 15 that did (7 if every adsorbate crowds every other, and 4 in RPBE), though two of those were only a Cu precursor's own decomposition. The count stayed at 13 until more of nitrogen's steps were added, which made it 14, but that came after these results had been seen, so the gain is no test. It grew the metal in just 2 of 12 more that had been set aside as poorer tests. It grew a conducting nitride in 2 of 10 that did, and only from 450 °C. Of 28 that gave an oxide, another nitride or nothing, it wrongly grew the conductor in 11 (4 with that crowding), and nothing in 14. With O₂ or O₃ as the only co-reactant, all 12 processes of Co, Cu, Ni and W really gave oxides, but it gave the metal in 7. It was off by a mean 122 K (23% of the absolute temperature; +89 K with its sign) in 11 lowest reported temperatures of growth, most of all on the nitrides, against 79 K for guessing their median. In 11 temperatures of decomposition, many only bounds and none on Cu or Ni, it was off by 264 K (51%; +264 K), or 135 K (26%; +84 K) with graphite, against 66 K. Those figures count as 650 °C the 2 that didn't grow below that, and the 7 that didn't decompose (1 with graphite)."], "members": [{"member": "Mo₃Si(110)", "note": "Any metal from the precursor by itself grows at this compound face's rates, though it would soon cover the face, so such growth may be false. The precursor's carbon has no sink in the model's main runs, so any that stays shuts the face, and limits the growth by assumption. A lack of deposition by the precursor alone, or a window's upper end, is therefore no sign that it's stable. In the other limit, if its carbon can also become graphite with no barrier, which may be too easy, the precursor alone first goes on depositing at 100 °C in rev-vdW-DF2. Only bare C atoms and chains become graphite, so any other fragments can jam the face, and delay that by over 100 K.", "rev-vdW-DF2": 0.0, "r²SCAN+rVV10": 0.0, "optB88-vdW": 0.0, "RPBE": 0.0}, {"member": "Mo₅Si₃(110)", "note": "Any metal from the precursor by itself grows at this compound face's rates, though it would soon cover the face, so such growth may be false. The precursor's carbon has no sink in the model's main runs, so any that stays shuts the face, and limits the growth by assumption. A lack of deposition by the precursor alone, or a window's upper end, is therefore no sign that it's stable. In the other limit, if its carbon can also become graphite with no barrier, which may be too easy, the precursor alone first goes on depositing at 200 °C in rev-vdW-DF2. Only bare C atoms and chains become graphite, so any other fragments can jam the face, and delay that by over 100 K.", "rev-vdW-DF2": 0.0, "r²SCAN+rVV10": 0.0, "optB88-vdW": 0.0, "RPBE": 0.0}, {"member": "hexagonal MoSi₂(10-11)", "note": "Any metal from the precursor by itself grows at this compound face's rates, though it would soon cover the face, so such growth may be false. The precursor's carbon has no sink in the model's main runs, so any that stays shuts the face, and limits the growth by assumption. A lack of deposition by the precursor alone, or a window's upper end, is therefore no sign that it's stable. In the other limit, if its carbon can also become graphite with no barrier, which may be too easy, the precursor alone first goes on depositing at 50 °C in rev-vdW-DF2. Only bare C atoms and chains become graphite, so any other fragments can jam the face, and delay that by over 100 K. Near or below the simulated amounts of N*, DFT's layers rebuild the face or react, so their saturation is unsure, and a real face may go on reacting.", "rev-vdW-DF2": 0.0, "r²SCAN+rVV10": 0.0, "optB88-vdW": 0.0, "RPBE": 0.0}, {"member": "tetragonal MoSi₂(110)", "note": "Any metal from the precursor by itself grows at this compound face's rates, though it would soon cover the face, so such growth may be false. The precursor's carbon has no sink in the model's main runs, so any that stays shuts the face, and limits the growth by assumption. A lack of deposition by the precursor alone, or a window's upper end, is therefore no sign that it's stable. In the other limit, if its carbon can also become graphite with no barrier, which may be too easy, the precursor alone first goes on depositing at 225 °C in rev-vdW-DF2. Only bare C atoms and chains become graphite, so any other fragments can jam the face, and delay that by over 100 K.", "rev-vdW-DF2": 0.0, "r²SCAN+rVV10": 0.0, "optB88-vdW": 0.0, "RPBE": 0.0}, {"member": "tetragonal MoSi₂(112)", "note": "Any metal from the precursor by itself grows at this compound face's rates, though it would soon cover the face, so such growth may be false. The precursor's carbon has no sink in the model's main runs, so any that stays shuts the face, and limits the growth by assumption. A lack of deposition by the precursor alone, or a window's upper end, is therefore no sign that it's stable. In the other limit, if its carbon can also become graphite with no barrier, which may be too easy, the precursor alone first goes on depositing at 175 °C in rev-vdW-DF2. Only bare C atoms and chains become graphite, so any other fragments can jam the face, and delay that by over 100 K. Near or below the simulated amounts of CHC*, DFT's layers rebuild the face or react, so their saturation is unsure, and a real face may go on reacting.", "rev-vdW-DF2": 0.0, "r²SCAN+rVV10": 0.0, "optB88-vdW": 0.0, "RPBE": 0.0}], "agreement": {"margin": 25.0, "all methods but RPBE": {"on_each_member's_sign": {"agree": 0, "disagree": 0, "too_close_to_tell": 5}, "on_each_pair's_order": {"agree": 0, "disagree": 0, "too_close_to_tell": 10}}, "all methods": {"on_each_member's_sign": {"agree": 0, "disagree": 0, "too_close_to_tell": 5}, "on_each_pair's_order": {"agree": 0, "disagree": 0, "too_close_to_tell": 10}}, "r²SCAN+rVV10 against rev-vdW-DF2": {"on_each_member's_sign": {"agree": 0, "disagree": 0, "too_close_to_tell": 5}, "on_each_pair's_order": {"agree": 0, "disagree": 0, "too_close_to_tell": 10}, "mean_difference": 0.0, "mean_absolute_difference_as_percent_of_the_mean_size": null, "mean_absolute_difference_in_changes_between_members_as_percent_of_their_mean_size": null}, "optB88-vdW against rev-vdW-DF2": {"on_each_member's_sign": {"agree": 0, "disagree": 0, "too_close_to_tell": 5}, "on_each_pair's_order": {"agree": 0, "disagree": 0, "too_close_to_tell": 10}, "mean_difference": 0.0, "mean_absolute_difference_as_percent_of_the_mean_size": null, "mean_absolute_difference_in_changes_between_members_as_percent_of_their_mean_size": null}, "RPBE against rev-vdW-DF2": {"on_each_member's_sign": {"agree": 0, "disagree": 0, "too_close_to_tell": 5}, "on_each_pair's_order": {"agree": 0, "disagree": 0, "too_close_to_tell": 10}, "mean_difference": 0.0, "mean_absolute_difference_as_percent_of_the_mean_size": null, "mean_absolute_difference_in_changes_between_members_as_percent_of_their_mean_size": null}}}]}